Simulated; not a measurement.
{"formula": "Pd2AuSi4", "space_group": "R-3m", "property": "plasma frequency and Fermi velocity", "method": {"name": "r²SCAN", "program": "The DFT code and BoltzTraP2 26.3.1", "known_error": "In our tests on 28 metals, its plasma frequencies missed the measured ones by 13% in the median and were mostly too high, most of all in the magnets Fe and FeSn, at 1.7 and 2.6 times the measured."}, "notes": ["BoltzTraP2 interpolated the bands from 264 irreducible k-points. The sums over the Fermi surface are at 300 K, without spin–orbit coupling. The plasma frequency is Drude's, unscreened. All electrons are taken to have one mean free path λ, which isn't calculated. Correlations that make electrons heavier are left out."], "values": {"plasma_frequency_eV": 5.93, "rms_fermi_velocity_1e5_m_per_s": 9.07, "resistivity_times_mean_free_path_1e-16_ohm_m2": 13.3, "lowest_plasma_frequency_eV": 5.14, "highest_plasma_frequency_eV": 6.28, "resistivity_times_mean_free_path_along_best_axis_1e-16_ohm_m2": 12.0, "resistivity_times_mean_free_path_along_worst_axis_1e-16_ohm_m2": 17.2}, "structure": {"cell": {"a": 3.879, "c": 26.36}, "sites": [["Pd", "6c", 0, 0, 0.1024], ["Au", "3a", 0, 0, 0], ["Si", "6c", 0, 0, 0.1944], ["Si", "6c", 0, 0, 0.3871]], "relaxed_in": "r²SCAN", "starting_structure": "a guess, made by putting other elements into a known structure and scaling its cell"}, "ground_state": {"method": "r²SCAN", "program": "dft", "energy_above_hull_meV_per_atom": 152, "magnetic_order": "none"}, "notes_on_the_results": {"notes": ["The plasma frequency is 6.28 eV in the ab plane and 5.14 along c, with a root mean square of 5.93. On their own k-mesh, these sums have 0.27 states per eV and atom at the Fermi level.", "The resistivity times λ is 12.0 × 10⁻¹⁶ Ω m² in the ab plane and 17.2 along c, with a harmonic mean of 13.3."]}, "run_times": {"this_property": ["r²SCAN single point with band energies (7 atoms, 400 k-points, bands at 80 k-points): 10 s on 4 vCPUs (AMD EPYC).", "r²SCAN single point with band energies, 2 runs (7 atoms, 400 k-points): 7 s (bands at 264 k-points) and 10 s (bands at 320 k-points) on 16 vCPUs (AMD EPYC).", "BoltzTraP2, band interpolation and Boltzmann transport, 2 runs (7 atoms, 6 bands): 14 s (80 irreducible k-points) and 16 s (264 irreducible k-points) on 4 vCPUs (AMD EPYC).", "Together these used 7.2 vCPU-minutes."]}}